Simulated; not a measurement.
{"reaction": "SiHCl3 + SiH2 → SiH3SiCl3", "what": "Insertion in the gas: SiH2 inserts into the Si–H bond.", "about": "One reaction of two uncharged molecules in the gas. The first is a precursor for atomic layer or chemical vapour deposition, a fragment of one or the product of its earlier exchanges, and the other a co-reactant, etchant, by-product or radical that it may meet. Such reactions run where doses overlap, and are only analogues of those on a surface. The reaction was listed by rule, so the same pair may react faster in another way, and its molecules may never have been made. Each is taken as a monomer, though some, such as BH3 and many of Al's, dimerise. Formulas show which atoms are joined, and no multiple bonds.", "method": {"program": "PySCF 2.15.1, in Gaussian basis sets with density fitting. Elements beyond Kr have scalar-relativistic core potentials, and lighter ones no relativity.", "search": "The learned potential OrbMol-v2 searched each molecule's shapes, conformers and spins. It sought the path from random guesses with the bonds half made, and by drawing the free molecules together, and followed each saddle down on both sides. Isomers of one complex are taken to interconvert freely.", "structures": "The lowest few forms of each molecule and the lowest path's saddles were relaxed in ωB97X-D3(BJ), in def2-TZVP with def2-SVP on C and H. So were that path's intermediates, and the reactants' complex and the deepest one where the potential binds them by over 34 kJ/mol, in one whole spin. That functional also gave the harmonic vibrations (by finite differences), the dipoles, the Mayer bond orders and the Hirshfeld charges, whose free atoms are spherical, spin-restricted Hartree–Fock ones.", "energies": "Single points on those structures in def2-TZVPD, with no counterpoise correction. ωB97M-V is the main method, and each molecule has the spin that is lowest in it. Open shells are unrestricted, and so is a singlet saddle, pair's complex or molecule with a partly filled d shell, where ωB97X-D3(BJ) finds that lower. Those states were tested for stability only in that functional, from which the others start. The d⁰ molecules of Cr, Ru and Os were tested too, unless a doubt says otherwise, but are taken as open shells only where all four functionals prefer that by 8 kJ/mol or more, since exact exchange favours it. Other singlet molecules are restricted and untested. r²SCAN has no exact exchange, and usually puts barriers too low. Spin–orbit coupling is left out, but for the levels of free O, OH and halogen atoms, which are from separate first-order PBE0 runs in our DFT code.", "CCSD(T)": "On restricted Hartree–Fock orbitals with a frozen core, in def2-TZVPP, plus MP2's change on going to def2-QZVPP. It isn't extrapolated to a complete basis. Transition metals' outer s and p shells, and the d shells of Ga to Br and In to I, are correlated in these valence bases with no counterpoise correction, which overbinds their saddles and complexes (by up to 26 kJ/mol, or 39%, in a few tests in MP2).", "thermal_terms": "Ideal gases at 1 bar, of rigid rotors with unscaled harmonic vibrations, each in one conformer. The entropy of modes under about 100 cm⁻¹ is damped by Grimme's formula. All the methods share these terms.", "rates": "Transition-state theory from the free reactants over each saddle, with Eckart's tunnelling. That is in series with their meeting, as hard spheres 5 Å across, and with the products' parting, by detailed balance with such a meeting (or for a single product, with its falling apart at kT/h). They're forward rates, in the limit of high pressure, with any complex in a steady state. An error of 10 kJ/mol changes one eightfold at 300 °C. The shared entropies' error can be tenfold too, and isn't in the spread."}, "known_errors": ["Against measurements on small molecules, ωB97M-V missed three of our five marks. Its reaction enthalpies are off by 7 kJ/mol on average (8%) in 27 cases with no transition metal, which passed, and by 20 (24%) in 14 with one, which missed. Its 16 rates of abstraction are off threefold on average, which passed. Its 12 other rates are off twentyfold, and their changes between like cases by 106%, which missed. The worst are its only two of transition metals: Ti(NMe2)4 with NH3 is ten million times too slow, for no known reason, and Fe(CO)4 with H2, which changes spin, 20,000 times too fast. Its 20 activation energies are off by 7 kJ/mol (42%), which missed. In that order CCSD(T), which lacks that Ti case, is off by 6%, 16%, elevenfold, eightfold and 21%. Four more cases have no calculated rate. Nearly all the rates are of silanes and germanes, and none is of Mo, W, Ru, Rh or Ir, nor of an exchange between centres, a silylation, an addition to an oxo or a transfer of O.", "In 47 random cases with a rate, most of them small, a separate search from other random starts gave one over ten times higher in 1 (2%), by 300,000 times, and over ten times lower in 2.", "DFT refines only the potential's lowest saddle for a stage, unless that fails. "], "molecules": {"SiHCl3": {"spin": "singlet", "reacting_bonds": ["Si–H 1.47 Å, order 0.94"], "charges_e": ["Si +0.35"], "dipole_D": 0.83, "symmetry_number": 3}, "SiH2": {"spin": "singlet", "dipole_D": 0.27, "symmetry_number": 2}, "SiH3SiCl3": {"spin": "singlet", "reacting_bonds": ["Si–Si 2.31 Å, order 0.94", "Si–H 1.48 Å, order 0.95"], "charges_e": ["Si +0.26", "Si +0.22"], "dipole_D": 1.57, "symmetry_number": 3}}, "the_parted_bond_in_the_product": "Si–H 3.12 Å, order 0.00", "reaction_enthalpy_at_298_K_kJ_mol": {"ωB97M-V": -221.1, "PW6B95-D3(BJ)": -236.0, "PBE0-D3(BJ)": -250.1, "r²SCAN-D4": -252.7, "CCSD(T)": -224.6, "range": "31.6 kJ/mol, 13% of their mean size", "signs": "agree"}, "of_which_zero_point_kJ_mol": 12.8, "reaction_entropy_at_298_K_J_mol_K": -149.5, "ωB97M-V_reaction_free_energy_at_1_bar_kJ_mol": {"100 °C": -164.9, "200 °C": -149.4, "300 °C": -134.1, "400 °C": -118.8}, "paths": [{"whole_spin": "singlet", "tries": 192, "path": "The lowest found. A lower one may exist.", "stages": [{"no_barrier": "On the potential the free reactants can fall together into an intermediate with both the old and the new bonds with no barrier. ωB97X-D3(BJ) single points at 20 places on that approach, from +0 to -77 kJ/mol over those molecules in their lowest spins, show none over 4 kJ/mol, though one between two of them wouldn't show, and that functional and basis tend to bind more than ωB97M-V does."}, {"saddle_between": "an intermediate with both the old and the new bonds and the product, by descents in DFT", "imaginary_mode_cm-1": "80i", "enthalpy_over_the_free_reactants_at_298_K_kJ_mol": {"ωB97M-V": -19.4, "PW6B95-D3(BJ)": -29.2, "PBE0-D3(BJ)": -34.7, "r²SCAN-D4": -34.6, "CCSD(T)": -13.8, "range": "20.9 kJ/mol, 79% of their mean size", "signs": "agree"}, "of_which_zero_point_kJ_mol": 8.9, "entropy_at_298_K_J_mol_K": -143.1, "parting": ["Si–H 3.50 Å, order 0.00"], "forming": ["Si–Si 2.94 Å, order 0.26", "Si–H 1.52 Å, order 0.93"], "other_bonds_between_the_two": ["Si–H 1.50 Å, order 0.70"], "charge_on_the_first_reactants_atoms_e": 0.08, "structure_Å": "Cl 0.00 0.00 0.00; Si 0.60 1.12 1.57; H 3.23 2.97 0.21; Cl -0.90 2.27 2.24; Cl 1.29 -0.06 3.04; Si 3.28 2.32 1.58; H 1.58 2.09 0.98; H 3.48 0.93 1.00"}], "lowest_complexes_found": [{"what": "an intermediate with both the old and the new bonds", "enthalpy_over_the_free_reactants_at_298_K_kJ_mol": {"ωB97M-V": -69.0, "PW6B95-D3(BJ)": -89.4, "PBE0-D3(BJ)": -98.3, "r²SCAN-D4": -101.6, "range": "32.6 kJ/mol, 36% of their mean size", "signs": "agree"}, "entropy_at_298_K_J_mol_K": -166.6, "parting": ["Si–H 1.91 Å, order 0.26"], "forming": ["Si–Si 2.37 Å, order 0.69", "Si–H 1.55 Å, order 0.68"], "other_bonds_between_the_two": ["Si–H 1.91 Å, order 0.26", "Si–H 1.90 Å, order 0.26"], "charge_on_the_first_reactants_atoms_e": -0.1}, {"what": "the reactants' complex", "enthalpy_over_the_free_reactants_at_298_K_kJ_mol": {"ωB97M-V": -29.2, "PW6B95-D3(BJ)": -36.5, "PBE0-D3(BJ)": -39.4, "r²SCAN-D4": -37.6, "range": "10.2 kJ/mol, 29% of their mean size", "signs": "agree"}, "entropy_at_298_K_J_mol_K": -131.2, "parting": ["Si–H 1.46 Å, order 0.95"], "forming": ["Si–Si 3.45 Å, order 0.07", "Si–H 3.34 Å, order 0.00"], "other_bonds_between_the_two": ["Cl–Si 2.53 Å, order 0.37"], "charge_on_the_first_reactants_atoms_e": 0.18}]}], "rates": {"°C": [100, 200, 300, 400], "log10_rate_constant_cm3_per_molecule_and_s": {"ωB97M-V": [-11.2, -11.6, -11.8, -12.0], "PW6B95-D3(BJ)": [-10.0, -10.5, -11.0, -11.2], "PBE0-D3(BJ)": [-9.5, -10.0, -10.5, -10.8], "r²SCAN-D4": [-9.5, -10.0, -10.5, -10.8], "CCSD(T)": [-12.0, -12.2, -12.4, -12.4], "range": [2.5, 2.2, 1.9, 1.6]}, "ωB97M-V_log10_chance_per_collision": [-1.9, -2.3, -2.6, -2.8], "ωB97M-V_limited_at_300_°C_by": "a saddle", "ωB97M-V_tunnelling_factor_at_the_highest_saddle": [1.0, 1.0, 1.0, 1.0]}, "doubts": ["A single product has to lose its energy in collisions, so at a reactor's low pressure the rate can be far lower, or the product may fall apart in another way.", "Some of these results are doubtful; see the notes after them."], "notes_on_the_results": {"doubts": ["On the potential the singlet saddle's descent towards the products stops in a strained form, about 192 kJ/mol over them. The way between the two wasn't sought, so the barrier may be higher.", "Its highest saddle lies below the free reactants in electronic energy, where transition-state theory overstates the rate."]}, "run_times": ["search over shapes, conformers and spins, with the learned potential OrbMol-v2, 3 runs (3 to 8 atoms): 13 to 17 s each on 4 vCPUs (AMD EPYC, Intel Xeon).", "ωB97X-D3(BJ) relaxations and vibrations, and single points in four functionals, in PySCF, 2 runs (5 to 8 atoms): 83 to 130 s each on 8 vCPUs (AMD EPYC, Intel Xeon).", "ωB97X-D3(BJ) relaxations and vibrations, and single points in four functionals, in PySCF (3 atoms): 13 s on 4 vCPUs (AMD EPYC).", "search for a reaction's path, with the learned potential OrbMol-v2, 2 runs (8 atoms): 171 to 274 s each on 16 vCPUs (AMD EPYC).", "ωB97X-D3(BJ) single points along a path, in PySCF (8 atoms): 98 s on 8 vCPUs (AMD EPYC).", "ωB97X-D3(BJ) saddle search and vibrations, and single points in four functionals, in PySCF (8 atoms): 1,042 s on 8 vCPUs (AMD EPYC).", "ωB97X-D3(BJ) relaxation of a complex, its vibrations, and single points in four functionals, in PySCF, 2 runs (8 atoms): 197 to 213 s each on 8 vCPUs (AMD EPYC).", "CCSD(T) in a triple-zeta basis, and MP2 in that and a quadruple-zeta one, in PySCF, 2 runs (8 atoms): 326 to 432 s each on 8 vCPUs (AMD EPYC).", "CCSD(T) in a triple-zeta basis, and MP2 in that and a quadruple-zeta one, in PySCF, 2 runs (3 to 5 atoms): 7 to 143 s each on 4 vCPUs (AMD EPYC)."]}